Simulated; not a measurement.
{"material": "Fm-3m NbN(100) on Imma Zn₂SnO₄(001) [spinel (100)]", "family": "metals on semiconductors and insulators", "design": {"substrate": "Zn2SnO4", "film": "NbN", "fit": 1}, "method": "One abrupt interface between two stoichiometric slabs in vacuum, at 0 K, with the film strained to the substrate. Indices are on the axes of each space group's standard setting. Each crystal was relaxed beforehand in r²SCAN+rVV10 in VASP. The learned potential PET-MAD ranked its faces and endings, and with D3 chose the arrangement, and but for magnetic metals and some other magnets set the film's thinning and inner displacements and each slab's far face, which DFT holds as they are. r²SCAN+rVV10 in our DFT code (PAW, 480 eV, dipole correction) relaxed up to 6 Å on each side of the interface, and the same atoms of each slab alone, for up to three pairs of endings. The values are those of the pair with the highest work of separation less the cost of its two cuts, which is the potential's less what the bare slabs gain in DFT. Band edges are those of the unstrained bulk crystals in HSE06, plus any spin–orbit shift from r²SCAN in VASP, lined up by the atoms' potentials in each slab's middle, and followed to the interface along any field there.", "check_against_measurements": {"summary": "The barriers were compared with published measurements on 249 pairs, whatever face was measured and with a pair's two barriers related by its measured gap, and were 0.45 eV off for electrons and 0.53 for holes (root mean square), with the largest misses on wide gaps. Their differences between two substrates under one metal beat predicting none, though for electrons only narrowly without the gaps of over 5 eV, but those between two metals on one substrate didn't: they were 0.44 eV off against 0.38, though 70% of those measured at 0.2 eV or more had the right sign. The works were compared with those of 62 pairs, mostly from liquid drops on ceramics or glass and then raised by 28% (the median by which the solid metals' calculated surface energies exceed their liquids' measured surface tensions), and were 0.76 J/m² too high on average, most of all on nitrides, SiC and diamond, and their differences were worse than predicting none (1.04 against 0.54 J/m²). The dipole is unchecked. Where two metals' barriers were calculated to differ by 0.65 eV or more, the measured difference was typically a third of that, so a ranking of metals is the calculation's, and may not hold in real contacts. The 25 electron barriers that were calculated at 0.6 eV or less, with 1.5 eV or more for holes, were 0.5 eV too low on average. About a fifth of the library was added after this comparison: most of its magnets, ordered alloys and semimetals, every crystal of over 24 atoms, and those with Pr, Nd or a noble gas. Eleven electron barriers with those metals, seven of them Cr's, were then 0.77 eV off, or 0.43 without Cr on BN, which was 2.2 eV too low. Three more were stopped unfinished.", "properties": {"electron barrier": {"bar": "missed, with an error in a change of substrate of 0.63 eV, against a bar of 0.40 and 1.31 for predicting no change", "least_change_taken_as_resolved": "0.65 eV"}, "hole barrier": {"bar": "missed, with an error in a change of substrate of 0.80 eV, against a bar of 0.40 and 1.71 for predicting no change", "least_change_taken_as_resolved": "0.8 eV"}}, "failed": {"a barrier's change between two metals on one substrate": "an error of 0.44 eV, against a bar of 0.40 and 0.38 for predicting no change", "work of separation": "an error in a change of 1.04 J/m², against a bar of 0.45 and 0.54 for predicting no change"}}, "known_limit": "Against measurements of liquid metals on crystals with a gap, this method's works of separation did worse than predicting no change. They are those of ideal, clean faces, and can be many times the measured ones, above all on diamond, SiC and nitrides. Our DFT code often warns that a k-mesh, which is shifted off Γ, lacks the crystal's symmetry. For 107 bulk crystals with that warning, the HSE06 gaps were within 0.1 eV of VASP's. Its effect on the slabs is untested.", "warnings": ["Zn₂SnO₄ is a small ordered cell, which stands for a crystal whose mixed atoms are usually disordered. Its gap and band edges may differ from a random one's by a few tenths of an eV.", "Nothing tests how far the two crystals would react in time, or whether this interface could be grown. Other faces, endings or oxygen contents can give very different values."], "caution": "Some of these results are doubtful; see the notes after them.", "substrate": {"formula": "Zn2SnO4", "space_group": "Imma", "lattice_lengths_A": [5.984, 6.236, 8.66], "face": "(001)", "cells_in_the_ending": 1, "outer_planes_before_relaxing": "Sn₂O₄, Zn at 1.2 Å, Zn₂O₄ at 2.2 Å", "on_the_relaxed_bare_face": "each element's outermost atom lies at a depth of 0.0 Å for O, 0.2 Å for Sn and 1.2 Å for Zn", "hse06_gap_eV": 2.82, "r2scan_rvv10_gap_without_spin_orbit_coupling_eV": 1.53, "spin_orbit_coupling_included": true, "bare_ionisation_energy_eV": 6.77, "bare_electron_affinity_eV": 3.96}, "film": {"formula": "NbN", "space_group": "Fm-3m", "lattice_lengths_A": [4.404, 4.404, 4.404], "face": "(100)", "cells_in_the_ending": 1, "outer_planes_before_relaxing": "NbN, NbN at 2.2 Å", "on_the_relaxed_bare_face": "each element's outermost atom lies at a depth of 0.0 Å for N and 0.3 Å for Nb", "note": "The lattice lengths are the unstrained crystal's, and the bare levels the strained film's.", "bare_work_function_eV": 3.17}, "fit": "4 cells of NbN(100) on 1 of Zn₂SnO₄(001), with [01-1] along [100], in 37.3 Å² and 132 atoms; the film is strained by +0.1% and −3.9% in the plane and +0.9% along its normal", "values": {"electron_barrier_eV": -0.31, "hole_barrier_eV": 3.12, "work_of_separation_J_per_m2": 2.53, "shortest_distance_across_A": 2.15, "interface_dipole_eV": -0.48}, "standard_errors": {"electron_barrier_eV": 0.31, "hole_barrier_eV": 0.31, "interface_dipole_eV": 0.31}, "definitions": {"electron_barrier_eV": "The substrate's conduction edge less the Fermi level.", "hole_barrier_eV": "The Fermi level less the substrate's valence edge.", "work_of_separation_J_per_m2": "The energy to part the interface into two relaxed slabs, with the film still strained.", "shortest_distance_across_A": "The shortest distance between an atom of the substrate and one of the film.", "interface_dipole_eV": "How far joining raises the film's levels against the substrate's, from where a common vacuum level puts them.", "standard_errors": "Rough allowances for tied endings, a field in a slab, charge in r²SCAN's bands or a semimetal's gap on the k-mesh. They aren't statistical, and leave out the method's own error."}, "search": ["the learned potential PET-MAD, with D3's dispersion, relaxed 32 placings of 2 pairs of endings, and has a work of separation of 2.35 J/m² for this one", "Zn₂SnO₄ ends, before relaxing and in one cell of its face, in Sn₂O₄, Zn at 1.2 Å, Zn₂O₄ at 2.2 Å", "NbN ends, before relaxing and in one cell of its face, in NbN, NbN at 2.2 Å", "Zn₂SnO₄'s indices are on its ordered cell's axes, and its (001) is the (100) face of its parent spinel"], "other_endings": ["in the same DFT with Zn₂SnO₄ ending in Zn, Zn₂O₄ at 0.9 Å, Zn at 1.9 Å, which ranks 0.29 J/m² behind: electron barrier −0.61 eV, hole barrier 3.42 eV, dipole +0.07 eV and work of separation 2.25 J/m², with a bare ionisation energy of 6.52 eV for Zn₂SnO₄ and N–Zn nearest across (its joined cell's furthest atom, of Zn, moved 1.19 Å; less sure, for charge in r²SCAN's own bands, a negative barrier and a rearranged bare slab)"], "bonding": "shortest distance across 2.15 Å (N–Sn, the film's atom first); contacts within 1.17 times their covalent radii and 0.7 Å of both atoms' shortest: N–Sn 5.4 per nm² at 2.15 Å, Nb–O 10.7 per nm² at 2.29–2.31 Å", "structure": {"cell_A": [[5.984, 0.0, 0.0], [0.0, 6.236, 0.0], [0.0, 0.0, 51.2]], "symbols": "Zn O O Zn Zn O O Zn O O Sn Sn O O Zn O O Zn Zn O O Zn O O Sn Sn O O Zn O O Zn Zn O O Zn O O Sn Sn O O Zn O O Zn Zn O O Zn O O Sn Sn O O Zn O O Zn Zn O O Zn O O Sn Sn O O Zn O O Zn Zn O O Zn O O Sn Sn O O Nb N Nb N Nb N Nb N Nb N Nb N Nb N Nb N Nb N Nb N Nb N Nb N Nb N Nb N Nb N Nb N Nb N Nb N Nb N Nb N Nb N Nb N Nb N Nb N", "substrate_atoms": 84, "positions_from_the_learned_potential_A": [[2.98, 4.68, 6.74], [5.98, 0.12, 6.99], [5.98, 2.99, 6.99], [1.31, 1.56, 7.14], [4.67, 1.56, 7.13], [2.99, 2.91, 7.18], [2.99, 0.2, 7.18], [5.98, 4.68, 7.86], [1.61, 1.56, 9.29], [4.38, 1.56, 9.3], [2.99, 3.1, 9.29], [2.99, 0.02, 9.29], [4.35, 4.68, 9.22], [1.63, 4.68, 9.22], [0.0, 1.56, 10.49], [2.99, 3.23, 11.32], [2.99, 6.12, 11.33], [4.49, 4.68, 11.42], [1.5, 4.68, 11.42], [0.0, 6.13, 11.55], [0.0, 3.22, 11.55], [2.99, 1.56, 12.36], [4.59, 4.68, 13.58], [1.4, 4.68, 13.58], [0.0, 0.0, 13.58], [0.0, 3.12, 13.58], [1.4, 1.56, 13.59], [4.59, 1.56, 13.59], [2.99, 4.68, 14.81], [0.0, 0.11, 15.62], [0.0, 3.01, 15.62], [1.5, 1.56, 15.75], [4.49, 1.56, 15.75], [2.99, 3.01, 15.88], [2.99, 0.11, 15.88], [0.0, 4.68, 16.69], [1.59, 1.56, 17.91], [4.39, 1.56, 17.91], [2.99, 3.12, 17.91], [2.99, 0.0, 17.91], [4.39, 4.68, 17.92], [1.59, 4.68, 17.92], [0.0, 1.56, 19.14], [2.99, 3.22, 19.95], [2.99, 6.13, 19.95], [4.49, 4.68, 20.08], [1.5, 4.68, 20.08], [0.0, 6.13, 20.21], [0.0, 3.22, 20.21], [2.99, 1.56, 21.02], [4.59, 4.68, 22.24], [1.4, 4.68, 22.24], [0.0, 0.0, 22.24], [0.0, 3.12, 22.24], [1.4, 1.56, 22.25], [4.59, 1.56, 22.25], [2.99, 4.68, 23.47], [0.0, 0.11, 24.28], [0.0, 3.01, 24.28], [1.5, 1.56, 24.41], [4.49, 1.56, 24.41], [2.99, 3.01, 24.54], [2.99, 0.11, 24.54], [0.0, 4.68, 25.35], [1.61, 1.56, 26.58], [4.38, 1.56, 26.59], [2.99, 3.12, 26.56], [2.99, 6.23, 26.56], [4.4, 4.68, 26.61], [1.59, 4.68, 26.61], [0.0, 1.56, 27.73], [2.99, 3.23, 28.63], [2.99, 6.13, 28.63], [4.46, 4.68, 28.73], [1.52, 4.68, 28.72], [5.98, 6.13, 28.83], [5.98, 3.23, 28.83], [3.0, 1.56, 29.66], [4.62, 4.68, 31.0], [1.37, 4.68, 31.0], [0.01, 0.01, 30.83], [0.0, 3.11, 30.83], [1.42, 1.56, 30.98], [4.57, 1.56, 30.98], [0.04, 6.17, 44.17], [4.52, 1.5, 44.46], [4.52, 1.5, 42.23], [0.03, 6.18, 42.03], [0.03, 6.18, 39.85], [4.52, 1.5, 39.85], [4.57, 1.63, 37.73], [5.92, 6.16, 37.52], [5.91, 6.18, 35.24], [4.53, 1.63, 35.49], [4.39, 1.56, 33.27], [0.01, 0.02, 33.01], [3.03, 6.17, 44.17], [1.53, 1.5, 44.46], [1.53, 1.5, 42.23], [3.02, 6.18, 42.03], [3.02, 6.18, 39.85], [1.52, 1.5, 39.85], [1.4, 1.52, 37.73], [3.04, 0.1, 37.54], [3.05, 0.04, 35.26], [1.45, 1.49, 35.49], [1.6, 1.56, 33.26], [2.99, 6.23, 33.04], [0.04, 3.06, 44.17], [4.52, 4.62, 44.46], [4.52, 4.62, 42.23], [0.03, 3.06, 42.03], [0.03, 3.06, 39.85], [4.52, 4.62, 39.85], [4.39, 4.64, 37.74], [0.04, 3.22, 37.53], [0.06, 3.18, 35.24], [4.44, 4.61, 35.5], [4.41, 4.68, 33.24], [0.0, 3.1, 33.01], [3.03, 3.06, 44.17], [1.53, 4.62, 44.46], [1.53, 4.62, 42.23], [3.02, 3.06, 42.03], [3.02, 3.06, 39.85], [1.52, 4.62, 39.85], [1.57, 4.75, 37.74], [2.93, 3.05, 37.54], [2.92, 3.09, 35.26], [1.54, 4.75, 35.5], [1.58, 4.68, 33.24], [3.0, 3.13, 33.04]], "relaxed_positions_A": [[2.98, 4.68, 6.74], [5.98, 0.12, 6.99], [5.98, 2.99, 6.99], [1.31, 1.56, 7.14], [4.67, 1.56, 7.13], [2.99, 2.91, 7.18], [2.99, 0.2, 7.18], [5.98, 4.68, 7.86], [1.61, 1.56, 9.29], [4.38, 1.56, 9.3], [2.99, 3.1, 9.29], [2.99, 0.02, 9.29], [4.35, 4.68, 9.22], [1.63, 4.68, 9.22], [0.0, 1.56, 10.49], [2.99, 3.23, 11.32], [2.99, 6.12, 11.33], [4.49, 4.68, 11.42], [1.5, 4.68, 11.42], [0.0, 6.13, 11.55], [0.0, 3.22, 11.55], [2.99, 1.56, 12.36], [4.59, 4.68, 13.58], [1.4, 4.68, 13.58], [0.0, 0.0, 13.58], [0.0, 3.12, 13.58], [1.4, 1.56, 13.59], [4.59, 1.56, 13.59], [2.99, 4.68, 14.81], [0.0, 0.11, 15.62], [0.0, 3.01, 15.62], [1.5, 1.56, 15.75], [4.49, 1.56, 15.75], [2.99, 3.01, 15.88], [2.99, 0.11, 15.88], [0.0, 4.68, 16.69], [1.59, 1.56, 17.91], [4.39, 1.56, 17.91], [2.99, 3.12, 17.91], [2.99, 0.0, 17.91], [4.39, 4.68, 17.92], [1.59, 4.68, 17.92], [0.0, 1.56, 19.14], [2.99, 3.22, 19.95], [2.99, 6.13, 19.95], [4.49, 4.68, 20.08], [1.5, 4.68, 20.08], [0.0, 6.13, 20.21], [0.0, 3.22, 20.21], [2.99, 1.56, 21.02], [4.59, 4.68, 22.24], [1.4, 4.68, 22.24], [0.0, 0.0, 22.24], [0.0, 3.12, 22.24], [1.4, 1.56, 22.25], [4.59, 1.56, 22.25], [2.99, 4.68, 23.47], [0.0, 0.11, 24.28], [0.0, 3.01, 24.28], [1.5, 1.56, 24.41], [4.49, 1.56, 24.41], [2.99, 3.01, 24.54], [2.99, 0.11, 24.54], [0.0, 4.68, 25.35], [1.6, 1.56, 26.56], [4.38, 1.56, 26.56], [2.99, 3.12, 26.57], [2.99, 6.23, 26.57], [4.39, 4.68, 26.6], [1.6, 4.68, 26.6], [-0.0, 1.56, 27.72], [2.99, 3.22, 28.62], [2.99, 6.14, 28.62], [4.46, 4.68, 28.74], [1.53, 4.68, 28.74], [5.98, 6.13, 28.81], [5.98, 3.23, 28.81], [2.99, 1.56, 29.71], [4.62, 4.68, 30.99], [1.37, 4.68, 30.99], [-0.0, 0.01, 30.81], [0.0, 3.11, 30.81], [1.41, 1.56, 30.99], [4.57, 1.56, 30.99], [0.01, 6.24, 44.19], [4.5, 1.57, 44.48], [4.49, 1.57, 42.26], [0.0, 6.25, 42.05], [0.0, 6.25, 39.88], [4.49, 1.57, 39.88], [4.62, 1.56, 37.76], [5.98, 6.12, 37.55], [5.98, 6.22, 35.26], [4.5, 1.56, 35.52], [4.44, 1.56, 33.3], [0.0, 0.01, 32.96], [3.0, 6.24, 44.19], [1.5, 1.57, 44.48], [1.5, 1.57, 42.26], [2.99, 6.25, 42.05], [2.99, 6.25, 39.88], [1.5, 1.57, 39.88], [1.36, 1.56, 37.76], [2.99, 0.12, 37.6], [2.99, 0.02, 35.3], [1.48, 1.56, 35.52], [1.55, 1.56, 33.3], [2.99, 6.24, 33.07], [0.01, 3.12, 44.19], [4.5, 4.68, 44.48], [4.49, 4.69, 42.26], [0.0, 3.13, 42.05], [0.0, 3.13, 39.88], [4.49, 4.69, 39.88], [4.36, 4.68, 37.76], [0.0, 3.24, 37.56], [0.0, 3.14, 35.26], [4.47, 4.68, 35.5], [4.44, 4.68, 33.26], [-0.0, 3.1, 32.96], [3.0, 3.12, 44.19], [1.5, 4.68, 44.48], [1.5, 4.69, 42.26], [2.99, 3.13, 42.05], [2.99, 3.13, 39.88], [1.5, 4.69, 39.88], [1.62, 4.68, 37.76], [2.99, 3.0, 37.6], [2.99, 3.1, 35.3], [1.52, 4.68, 35.5], [1.54, 4.68, 33.27], [2.99, 3.12, 33.07]], "largest_force_eV_per_A": 0.054}, "notes_on_the_results": {"warnings": ["The Fermi level has reached r²SCAN's own conduction band, whose carriers hold it back, so the barriers are less sure. The edges are read just behind the relaxed atoms.", "A negative barrier's size isn't reliable, since the edges were corrected after the charge had settled, and the k-mesh misses the band's extremum. It means that there is little or no barrier, and that the other is about the gap."]}, "run_times": ["structure search with the learned potential PET-MAD and D3 (132 atoms): 248 s on 16 vCPUs (Intel Xeon).", "r²SCAN+rVV10 potentials and edges of a bulk crystal in our DFT code (14 atoms): 10 s on 16 vCPUs (AMD EPYC).", "HSE06 band edges of a bulk crystal in our DFT code (14 atoms): 15 s on 16 vCPUs (AMD EPYC).", "r²SCAN+rVV10 relaxation of a slab in our DFT code, 6 runs (48 to 132 atoms): 73 to 2,142 s each on 16 vCPUs (AMD EPYC, Intel Xeon).", "r²SCAN+rVV10 single point of a slab in our DFT code, 5 runs (48 to 132 atoms): 37 to 489 s each on 16 vCPUs (AMD EPYC)."]}